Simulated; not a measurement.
{"formula": "Cm5Ru2O12", "space_group": "C2/m", "property": "Bader charges", "method": {"name": "r²SCAN, with Bader's analysis of the density", "program": "our DFT code", "known_error": "In our tests on over 100 crystals, our DFT code's and VASP's mean charges of an element differed by 0.01 e in the median, and by about 0.3 e at most, in perchlorates, where our DFT code's match a calculation with all the electrons."}, "notes": ["Sites are numbered by element in the order of the structure's list, and are given only where an element's atoms differ by 0.05 e or more.", "A Bader charge is not an oxidation state: in a salt it's usually smaller, and in an alloy it also counts how the atoms share the space.", "Our own script averages the atoms' charges, and gives any maximum of the density on a bond between two like atoms of a non-metal or metalloid to those atoms.", "The values leave out spin–orbit coupling.", "The remaining notes are on the crystal's structure and ground state.", "Nearly all the compounds of Cm from which the hull is built are copies of like elements' compounds, so a missing competing phase is likelier than usual.", "The ground state's band edges weren't searched for again with spin–orbit coupling, so its gap with that may be too wide. The ground state's two gaps alone don't show whether spin–orbit coupling has inverted the bands.", "With spin–orbit coupling a gap in r²SCAN is usually too narrow, unless the bands are inverted, so it needn't be nearer the real one than the gap without.", "The magnetic orders were compared without spin–orbit coupling, which is strong on Ru, and can change which is lowest.", "r²SCAN can choose the wrong magnetic order, or give one to a crystal that really has none."], "caution": "The crystal's structure or ground state is in some doubt; see the notes after the results.", "structure": {"cell": {"a": 12.641, "b": 5.897, "c": 7.537, "beta": 107.41}, "sites": [["Cm", "2a", 0, 0, 0], ["Cm", "4i", 0.3061, 0, 0.1429], ["Cm", "4i", 0.3091, 0, 0.6671], ["Ru", "4h", 0, 0.2357, 0.5], ["O", "4i", 0.0005, 0, 0.6877], ["O", "4i", 0.5, 0, 0.3246], ["O", "8j", 0.1547, 0.2513, 0.0769], ["O", "8j", 0.1606, 0.2546, 0.58]], "relaxed_in": "r²SCAN", "starting_structure": "a guess, made by putting other elements into another crystal's structure, with its cell estimated from like compounds, by learned potentials and a fit to DFT's volumes"}, "values": {"mean_charges_e": {"Cm": 2.14, "Ru": 1.92, "O": -1.21}, "charges_of_unlike_sites_e": {"Cm1": 2.17, "Cm2": 2.11, "Cm3": 2.16, "O1": -1.06, "O2": -1.14, "O3": -1.36, "O4": -1.18}, "mean_basin_volumes_Å3": {"Cm": 17.3, "Ru": 10.3, "O": 13.4}}, "ground_state": {"method": "r²SCAN", "program": "our DFT code", "energy_above_hull_meV_per_atom": 0, "magnetic_order": "antiferromagnetic"}, "notes_on_the_results": {"notes": ["The remaining notes are on the crystal's structure and ground state.", "Without a U, the gap in r²SCAN of a compound with moments on an open d shell can be several times too narrow."]}, "run_times": {"this_property": ["Our DFT code, r²SCAN single point with Bader charges (38 atoms, 100 k-points, spin-polarised): 4.8 min on 16 vCPUs (Intel Xeon)."]}}